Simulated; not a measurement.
{"series": "Thermal ALD on C54-TiSi₂(131) from Ti(C6H6)2", "what_changes": "the co-reactant", "about": "These values are gathered from the members' own records, and the series may have further members that aren't given here. A pair of members is compared in the methods that have both. The methods disagree on it if two put it in opposite orders, each by more than any stated margin, and it's otherwise too close to tell if one is within that margin. Signs are counted likewise. A percentage is null where the mean size is within the margin. Agreement between methods doesn't show that they're right.", "quantities": [{"quantity": "the lowest temperature at which the film grows, limited or not, in K", "methods_and_checks": ["Our own mean-field simulations of thermal ALD on one face of the film, every 25 °C from 50 to 650 °C, with rate constants from plane-wave DFT: rev-vdW-DF2's structures and vibrations, and each functional's single points. Doses are 10 Pa of the precursor for 2 s and 100 Pa of each co-reactant for 10 s. optB88-vdW is close kin to rev-vdW-DF2, and RPBE has no dispersion, which can give a molecule a false barrier to landing. The model has only the film's own surface and buries free carbon only where a quantity says so, so it can miss the decomposition that ends a real window. It assumes that by-products never return, so that an uphill cycle can run, that a dose of Si or B limits itself, and that just one layer of a compound film can react in a cycle, and mixes freely. It also assumes that H and a co-reactant's own species don't crowd the precursor's, though in DFT's layers they do. Many windows rest on that, so a note gives rev-vdW-DF2's value with shared crowding where it differs. Each cycle has its own list of steps, whose choice can change a carbon-bearing precursor's growth hundreds of times, and decide whether there is any. A full layer can jam, since a step's products need their whole size in it, which can give a false lack of growth. Growth can be very sensitive to those sizes: making one residue 7% smaller cut one cycle's a hundredfold, and giving fragments that differ only in H their own sizes, in place of one, moved some onsets by over 200 K, in several functionals alike. Growth counts as the film's where it's near its composition, the precursor doesn't go on depositing with its residues, and no one foreign solid stays favoured, with over one atom a nm² of its foreign elements on the face, through all the doses (in unlimited growth, the precursor's) of the last cycle, or of most of the last ones where they swing. One usually is after some dose, so a real film may be impure. Growth doesn't count as self-limited where a longer dose of the precursor, or of a co-reactant with Al or Zn, was found to raise the deposit steeply, to several layers. All four functionals put every checked deposition from a halide, a carbonyl or RuO4 too far uphill, by about half of its enthalpy's mean size, so a lack of growth, or etching, may be false even where they agree. This model missed our pass mark against published processes (70% of each outcome right, and temperatures within 50 K, better than guessing their median and 75% in order). So did an earlier version, whose cases guided its changes. It ran at its own doses, on flat faces, and is fitted to no case, but wasn't built blind to any. Growth counted, self-limited or not, at any temperature that the paper tried, unless one foreign solid stayed favoured. The figures are rev-vdW-DF2's. Its new cases are too few for a pass. Of 6 processes that grew the metal, it grew it in 3, but all of those are just old cases with one more dose. In 6 that grew an oxide or a nitride, it grew no metal, but nothing else either. For 7 precursors, its temperatures of decomposition were a mean 219 K from the published ones (42% of the absolute temperature; +162 K with its sign), or 120 K (23%; +40 K) if their carbon can become graphite, against 85 K for guessing their median. Many of the published ones are only upper bounds, and one is disputed. On the old cases, which are no test of the changes, it grew the metal in 19 of the 24 that did (RPBE in 4, and rev-vdW-DF2 in 2 if every adsorbate crowds every other), and wrongly in 3 of the 11 that didn't. It was off by 78 K (16%; +58 K) in 18 lowest reported temperatures of growth, against 47 K for guessing, and by 267 K (50%; +255 K) in 8 of decomposition, or 126 K (24%; +37 K) with graphite, against 86 K. Temperatures outside 50 to 650 °C count as those ends, and without graphite 9 of the 15 precursors didn't decompose below 650 °C. Most of the processes that grew the metal burn the ligands of Ru, Rh or Ir, and none confirms the model's growth from a chloride, or of a silicide or an aluminide. The model also missed our pass mark on published processes for Co, Cu, Ni, Pt, W and four nitrides, with no silicide or aluminide among them. They were listed beforehand, but the model was then changed after runs on closely related cycles, and a few weren't calculated. In rev-vdW-DF2 it grew the metal in 13 of 15 that did (7 if every adsorbate crowds every other, and 4 in RPBE), though two of those were only a Cu precursor's own decomposition. The count stayed at 13 until more of nitrogen's steps were added, which made it 14, but that came after these results had been seen, so the gain is no test. It grew the metal in just 2 of 12 more that had been set aside as poorer tests. It grew a conducting nitride in 2 of 10 that did, and only from 450 °C. Of 28 that gave an oxide, another nitride or nothing, it wrongly grew the conductor in 11 (4 with that crowding), and nothing in 14. With O₂ or O₃ as the only co-reactant, all 12 processes of Co, Cu, Ni and W really gave oxides, but it gave the metal in 7. It was off by a mean 122 K (23% of the absolute temperature; +89 K with its sign) in 11 lowest reported temperatures of growth, most of all on the nitrides, against 79 K for guessing their median. In 11 temperatures of decomposition, many only bounds and none on Cu or Ni, it was off by 264 K (51%; +264 K), or 135 K (26%; +84 K) with graphite, against 66 K. Those figures count as 650 °C the 2 that didn't grow below that, and the 7 that didn't decompose (1 with graphite)."], "members": [{"member": "Si2Cl6 and then H2", "note": "None up to 923 K in rev-vdW-DF2, r²SCAN+rVV10, optB88-vdW and RPBE. The precursor's carbon has no sink in the model's main runs, so any that stays shuts the face, and limits the growth by assumption. A lack of deposition by the precursor alone, or a window's upper end, is therefore no sign that it's stable. In the other limit, if its carbon can also become graphite with no barrier, which may be too easy, the precursor alone first goes on depositing at 325 °C in rev-vdW-DF2. Only bare C atoms and chains become graphite, so any other fragments can jam the face, and delay that by over 100 K. "}, {"member": "Si2H6", "note": "None up to 923 K in rev-vdW-DF2, r²SCAN+rVV10, optB88-vdW and RPBE. The precursor's carbon has no sink in the model's main runs, so any that stays shuts the face, and limits the growth by assumption. A lack of deposition by the precursor alone, or a window's upper end, is therefore no sign that it's stable. In the other limit, if its carbon can also become graphite with no barrier, which may be too easy, the precursor alone first goes on depositing at 325 °C in rev-vdW-DF2. Only bare C atoms and chains become graphite, so any other fragments can jam the face, and delay that by over 100 K. Near or below the simulated amounts of Si*, DFT's layers rebuild the face or react, so their saturation is unsure, and a real face may go on reacting."}, {"member": "Si3H8", "note": "None up to 923 K in rev-vdW-DF2, r²SCAN+rVV10, optB88-vdW and RPBE. The precursor's carbon has no sink in the model's main runs, so any that stays shuts the face, and limits the growth by assumption. A lack of deposition by the precursor alone, or a window's upper end, is therefore no sign that it's stable. In the other limit, if its carbon can also become graphite with no barrier, which may be too easy, the precursor alone first goes on depositing at 325 °C in rev-vdW-DF2. Only bare C atoms and chains become graphite, so any other fragments can jam the face, and delay that by over 100 K. Near or below the simulated amounts of Si*, DFT's layers rebuild the face or react, so their saturation is unsure, and a real face may go on reacting."}, {"member": "SiCl4 and then H2", "note": "None up to 923 K in rev-vdW-DF2, optB88-vdW and RPBE. The cycles already deposit from 723 K in rev-vdW-DF2 (solid TiC), and only the favouring of that solid keeps this from counting. How much of it would form wasn't calculated. The precursor's carbon has no sink in the model's main runs, so any that stays shuts the face, and limits the growth by assumption. A lack of deposition by the precursor alone, or a window's upper end, is therefore no sign that it's stable. In the other limit, if its carbon can also become graphite with no barrier, which may be too easy, the precursor alone first goes on depositing at 325 °C in rev-vdW-DF2. Only bare C atoms and chains become graphite, so any other fragments can jam the face, and delay that by over 100 K. ", "r²SCAN+rVV10": 823.0}, {"member": "SiH2Cl2", "note": "None up to 923 K in rev-vdW-DF2, r²SCAN+rVV10, optB88-vdW and RPBE. The precursor's carbon has no sink in the model's main runs, so any that stays shuts the face, and limits the growth by assumption. A lack of deposition by the precursor alone, or a window's upper end, is therefore no sign that it's stable. In the other limit, if its carbon can also become graphite with no barrier, which may be too easy, the precursor alone first goes on depositing at 325 °C in rev-vdW-DF2. Only bare C atoms and chains become graphite, so any other fragments can jam the face, and delay that by over 100 K. Near or below the simulated amounts of Si*, DFT's layers rebuild the face or react, so their saturation is unsure, and a real face may go on reacting."}, {"member": "SiH2I2", "note": "None up to 923 K in rev-vdW-DF2, r²SCAN+rVV10, optB88-vdW and RPBE. The precursor's carbon has no sink in the model's main runs, so any that stays shuts the face, and limits the growth by assumption. A lack of deposition by the precursor alone, or a window's upper end, is therefore no sign that it's stable. In the other limit, if its carbon can also become graphite with no barrier, which may be too easy, the precursor alone first goes on depositing at 325 °C in rev-vdW-DF2. Only bare C atoms and chains become graphite, so any other fragments can jam the face, and delay that by over 100 K. Near or below the simulated amounts of Si*, DFT's layers rebuild the face or react, so their saturation is unsure, and a real face may go on reacting."}, {"member": "SiH3CH3", "note": "None up to 923 K in rev-vdW-DF2, r²SCAN+rVV10, optB88-vdW and RPBE. The precursor's carbon has no sink in the model's main runs, so any that stays shuts the face, and limits the growth by assumption. A lack of deposition by the precursor alone, or a window's upper end, is therefore no sign that it's stable. In the other limit, if its carbon can also become graphite with no barrier, which may be too easy, the precursor alone first goes on depositing at 325 °C in rev-vdW-DF2. Only bare C atoms and chains become graphite, so any other fragments can jam the face, and delay that by over 100 K. Near or below the simulated amounts of Si*, DFT's layers rebuild the face or react, so their saturation is unsure, and a real face may go on reacting."}, {"member": "SiH3Cl", "note": "None up to 923 K in rev-vdW-DF2, r²SCAN+rVV10, optB88-vdW and RPBE. The precursor's carbon has no sink in the model's main runs, so any that stays shuts the face, and limits the growth by assumption. A lack of deposition by the precursor alone, or a window's upper end, is therefore no sign that it's stable. In the other limit, if its carbon can also become graphite with no barrier, which may be too easy, the precursor alone first goes on depositing at 325 °C in rev-vdW-DF2. Only bare C atoms and chains become graphite, so any other fragments can jam the face, and delay that by over 100 K. Near or below the simulated amounts of Si*, DFT's layers rebuild the face or react, so their saturation is unsure, and a real face may go on reacting."}, {"member": "SiH3N(CH3)2", "note": "None up to 923 K in rev-vdW-DF2, r²SCAN+rVV10, optB88-vdW and RPBE. The precursor's carbon has no sink in the model's main runs, so any that stays shuts the face, and limits the growth by assumption. A lack of deposition by the precursor alone, or a window's upper end, is therefore no sign that it's stable. In the other limit, if its carbon can also become graphite with no barrier, which may be too easy, the precursor alone first goes on depositing at 325 °C in rev-vdW-DF2. Only bare C atoms and chains become graphite, so any other fragments can jam the face, and delay that by over 100 K. Near or below the simulated amounts of Si*, DFT's layers rebuild the face or react, so their saturation is unsure, and a real face may go on reacting."}, {"member": "SiH4", "note": "None up to 923 K in rev-vdW-DF2, r²SCAN+rVV10, optB88-vdW and RPBE. The precursor's carbon has no sink in the model's main runs, so any that stays shuts the face, and limits the growth by assumption. A lack of deposition by the precursor alone, or a window's upper end, is therefore no sign that it's stable. In the other limit, if its carbon can also become graphite with no barrier, which may be too easy, the precursor alone first goes on depositing at 325 °C in rev-vdW-DF2. Only bare C atoms and chains become graphite, so any other fragments can jam the face, and delay that by over 100 K. Near or below the simulated amounts of Si*, DFT's layers rebuild the face or react, so their saturation is unsure, and a real face may go on reacting."}, {"member": "SiH4 and then H2", "note": "None up to 923 K in RPBE. With shared crowding, none. The cycles already deposit from 573 K in rev-vdW-DF2 (solid SiC), 573 K in r²SCAN+rVV10 (solid SiC) and 573 K in optB88-vdW (solid SiC), and only the favouring of that solid keeps this from counting. How much of it would form wasn't calculated. At 375 °C rev-vdW-DF2 favours solid C after Ti(C6H6)2, by 0.79 eV an atom; and SiC after SiH4, by 0.93 eV an atom. The model keeps such atoms on top, for another dose to remove, so a real film may be less pure, or that solid. The precursor's carbon has no sink in the model's main runs, so any that stays shuts the face, and limits the growth by assumption. A lack of deposition by the precursor alone, or a window's upper end, is therefore no sign that it's stable. In the other limit, if its carbon can also become graphite with no barrier, which may be too easy, the precursor alone first goes on depositing at 325 °C in rev-vdW-DF2. Only bare C atoms and chains become graphite, so any other fragments can jam the face, and delay that by over 100 K. Near or below the simulated amounts of Si*, DFT's layers rebuild the face or react, so their saturation is unsure, and a real face may go on reacting.", "rev-vdW-DF2": 623.0, "r²SCAN+rVV10": 623.0, "optB88-vdW": 648.0}, {"member": "SiHCl3 and then H2", "note": "None up to 923 K in optB88-vdW and RPBE. With shared crowding, 873 K. The cycles already deposit from 573 K in rev-vdW-DF2 (solid TiC) and 573 K in r²SCAN+rVV10 (solid SiC), and only the favouring of that solid keeps this from counting. How much of it would form wasn't calculated. At 375 °C rev-vdW-DF2 favours solid C after Ti(C6H6)2, by 0.79 eV an atom; and C after SiHCl3, by 0.77 eV an atom. The model keeps such atoms on top, for another dose to remove, so a real film may be less pure, or that solid. The precursor's carbon has no sink in the model's main runs, so any that stays shuts the face, and limits the growth by assumption. A lack of deposition by the precursor alone, or a window's upper end, is therefore no sign that it's stable. In the other limit, if its carbon can also become graphite with no barrier, which may be too easy, the precursor alone first goes on depositing at 325 °C in rev-vdW-DF2. Only bare C atoms and chains become graphite, so any other fragments can jam the face, and delay that by over 100 K. Up to 400 °C the film is etched as TiCl4 in only some functionals (350 to 400 °C in optB88-vdW), so that may be their error. Whether the film grows up to 400 °C in rev-vdW-DF2 is reversed if a metal atom can join or leave the film with one halogen, as at a kink.", "rev-vdW-DF2": 623.0, "r²SCAN+rVV10": 623.0}], "agreement": {"margin": 25.0, "all methods": {"on_each_member's_sign": {"agree": 2, "disagree": 0}, "on_each_pair's_order": {"agree": 0, "disagree": 0, "too_close_to_tell": 1}}, "rev-vdW-DF2 against r²SCAN+rVV10": {"on_each_member's_sign": {"agree": 2, "disagree": 0}, "on_each_pair's_order": {"agree": 0, "disagree": 0, "too_close_to_tell": 1}, "mean_difference": 0.0, "mean_absolute_difference_as_percent_of_the_mean_size": 0.0, "mean_absolute_difference_in_changes_between_members_as_percent_of_their_mean_size": null}}}, {"quantity": "the width of the film's window of self-limited growth up to 400 °C, in K (25 for each temperature in it)", "methods_and_checks": ["Our own mean-field simulations of thermal ALD on one face of the film, every 25 °C from 50 to 650 °C, with rate constants from plane-wave DFT: rev-vdW-DF2's structures and vibrations, and each functional's single points. Doses are 10 Pa of the precursor for 2 s and 100 Pa of each co-reactant for 10 s. optB88-vdW is close kin to rev-vdW-DF2, and RPBE has no dispersion, which can give a molecule a false barrier to landing. The model has only the film's own surface and buries free carbon only where a quantity says so, so it can miss the decomposition that ends a real window. It assumes that by-products never return, so that an uphill cycle can run, that a dose of Si or B limits itself, and that just one layer of a compound film can react in a cycle, and mixes freely. It also assumes that H and a co-reactant's own species don't crowd the precursor's, though in DFT's layers they do. Many windows rest on that, so a note gives rev-vdW-DF2's value with shared crowding where it differs. Each cycle has its own list of steps, whose choice can change a carbon-bearing precursor's growth hundreds of times, and decide whether there is any. A full layer can jam, since a step's products need their whole size in it, which can give a false lack of growth. Growth can be very sensitive to those sizes: making one residue 7% smaller cut one cycle's a hundredfold, and giving fragments that differ only in H their own sizes, in place of one, moved some onsets by over 200 K, in several functionals alike. Growth counts as the film's where it's near its composition, the precursor doesn't go on depositing with its residues, and no one foreign solid stays favoured, with over one atom a nm² of its foreign elements on the face, through all the doses (in unlimited growth, the precursor's) of the last cycle, or of most of the last ones where they swing. One usually is after some dose, so a real film may be impure. Growth doesn't count as self-limited where a longer dose of the precursor, or of a co-reactant with Al or Zn, was found to raise the deposit steeply, to several layers. All four functionals put every checked deposition from a halide, a carbonyl or RuO4 too far uphill, by about half of its enthalpy's mean size, so a lack of growth, or etching, may be false even where they agree. This model missed our pass mark against published processes (70% of each outcome right, and temperatures within 50 K, better than guessing their median and 75% in order). So did an earlier version, whose cases guided its changes. It ran at its own doses, on flat faces, and is fitted to no case, but wasn't built blind to any. Growth counted, self-limited or not, at any temperature that the paper tried, unless one foreign solid stayed favoured. The figures are rev-vdW-DF2's. Its new cases are too few for a pass. Of 6 processes that grew the metal, it grew it in 3, but all of those are just old cases with one more dose. In 6 that grew an oxide or a nitride, it grew no metal, but nothing else either. For 7 precursors, its temperatures of decomposition were a mean 219 K from the published ones (42% of the absolute temperature; +162 K with its sign), or 120 K (23%; +40 K) if their carbon can become graphite, against 85 K for guessing their median. Many of the published ones are only upper bounds, and one is disputed. On the old cases, which are no test of the changes, it grew the metal in 19 of the 24 that did (RPBE in 4, and rev-vdW-DF2 in 2 if every adsorbate crowds every other), and wrongly in 3 of the 11 that didn't. It was off by 78 K (16%; +58 K) in 18 lowest reported temperatures of growth, against 47 K for guessing, and by 267 K (50%; +255 K) in 8 of decomposition, or 126 K (24%; +37 K) with graphite, against 86 K. Temperatures outside 50 to 650 °C count as those ends, and without graphite 9 of the 15 precursors didn't decompose below 650 °C. Most of the processes that grew the metal burn the ligands of Ru, Rh or Ir, and none confirms the model's growth from a chloride, or of a silicide or an aluminide. The model also missed our pass mark on published processes for Co, Cu, Ni, Pt, W and four nitrides, with no silicide or aluminide among them. They were listed beforehand, but the model was then changed after runs on closely related cycles, and a few weren't calculated. In rev-vdW-DF2 it grew the metal in 13 of 15 that did (7 if every adsorbate crowds every other, and 4 in RPBE), though two of those were only a Cu precursor's own decomposition. The count stayed at 13 until more of nitrogen's steps were added, which made it 14, but that came after these results had been seen, so the gain is no test. It grew the metal in just 2 of 12 more that had been set aside as poorer tests. It grew a conducting nitride in 2 of 10 that did, and only from 450 °C. Of 28 that gave an oxide, another nitride or nothing, it wrongly grew the conductor in 11 (4 with that crowding), and nothing in 14. With O₂ or O₃ as the only co-reactant, all 12 processes of Co, Cu, Ni and W really gave oxides, but it gave the metal in 7. It was off by a mean 122 K (23% of the absolute temperature; +89 K with its sign) in 11 lowest reported temperatures of growth, most of all on the nitrides, against 79 K for guessing their median. In 11 temperatures of decomposition, many only bounds and none on Cu or Ni, it was off by 264 K (51%; +264 K), or 135 K (26%; +84 K) with graphite, against 66 K. Those figures count as 650 °C the 2 that didn't grow below that, and the 7 that didn't decompose (1 with graphite)."], "members": [{"member": "Si2Cl6 and then H2", "note": "The precursor's carbon has no sink in the model's main runs, so any that stays shuts the face, and limits the growth by assumption. A lack of deposition by the precursor alone, or a window's upper end, is therefore no sign that it's stable. In the other limit, if its carbon can also become graphite with no barrier, which may be too easy, the precursor alone first goes on depositing at 325 °C in rev-vdW-DF2. Only bare C atoms and chains become graphite, so any other fragments can jam the face, and delay that by over 100 K. ", "rev-vdW-DF2": 0.0, "r²SCAN+rVV10": 0.0, "optB88-vdW": 0.0, "RPBE": 0.0}, {"member": "Si2H6", "note": "The precursor's carbon has no sink in the model's main runs, so any that stays shuts the face, and limits the growth by assumption. A lack of deposition by the precursor alone, or a window's upper end, is therefore no sign that it's stable. In the other limit, if its carbon can also become graphite with no barrier, which may be too easy, the precursor alone first goes on depositing at 325 °C in rev-vdW-DF2. Only bare C atoms and chains become graphite, so any other fragments can jam the face, and delay that by over 100 K. Near or below the simulated amounts of Si*, DFT's layers rebuild the face or react, so their saturation is unsure, and a real face may go on reacting.", "rev-vdW-DF2": 0.0, "r²SCAN+rVV10": 0.0, "optB88-vdW": 0.0, "RPBE": 0.0}, {"member": "Si3H8", "note": "The precursor's carbon has no sink in the model's main runs, so any that stays shuts the face, and limits the growth by assumption. A lack of deposition by the precursor alone, or a window's upper end, is therefore no sign that it's stable. In the other limit, if its carbon can also become graphite with no barrier, which may be too easy, the precursor alone first goes on depositing at 325 °C in rev-vdW-DF2. Only bare C atoms and chains become graphite, so any other fragments can jam the face, and delay that by over 100 K. Near or below the simulated amounts of Si*, DFT's layers rebuild the face or react, so their saturation is unsure, and a real face may go on reacting.", "rev-vdW-DF2": 0.0, "r²SCAN+rVV10": 0.0, "optB88-vdW": 0.0, "RPBE": 0.0}, {"member": "SiCl4 and then H2", "note": "The precursor's carbon has no sink in the model's main runs, so any that stays shuts the face, and limits the growth by assumption. A lack of deposition by the precursor alone, or a window's upper end, is therefore no sign that it's stable. In the other limit, if its carbon can also become graphite with no barrier, which may be too easy, the precursor alone first goes on depositing at 325 °C in rev-vdW-DF2. Only bare C atoms and chains become graphite, so any other fragments can jam the face, and delay that by over 100 K. ", "rev-vdW-DF2": 0.0, "r²SCAN+rVV10": 0.0, "optB88-vdW": 0.0, "RPBE": 0.0}, {"member": "SiH2Cl2", "note": "The precursor's carbon has no sink in the model's main runs, so any that stays shuts the face, and limits the growth by assumption. A lack of deposition by the precursor alone, or a window's upper end, is therefore no sign that it's stable. In the other limit, if its carbon can also become graphite with no barrier, which may be too easy, the precursor alone first goes on depositing at 325 °C in rev-vdW-DF2. Only bare C atoms and chains become graphite, so any other fragments can jam the face, and delay that by over 100 K. Near or below the simulated amounts of Si*, DFT's layers rebuild the face or react, so their saturation is unsure, and a real face may go on reacting.", "rev-vdW-DF2": 0.0, "r²SCAN+rVV10": 0.0, "optB88-vdW": 0.0, "RPBE": 0.0}, {"member": "SiH2I2", "note": "The precursor's carbon has no sink in the model's main runs, so any that stays shuts the face, and limits the growth by assumption. A lack of deposition by the precursor alone, or a window's upper end, is therefore no sign that it's stable. In the other limit, if its carbon can also become graphite with no barrier, which may be too easy, the precursor alone first goes on depositing at 325 °C in rev-vdW-DF2. Only bare C atoms and chains become graphite, so any other fragments can jam the face, and delay that by over 100 K. Near or below the simulated amounts of Si*, DFT's layers rebuild the face or react, so their saturation is unsure, and a real face may go on reacting.", "rev-vdW-DF2": 0.0, "r²SCAN+rVV10": 0.0, "optB88-vdW": 0.0, "RPBE": 0.0}, {"member": "SiH3CH3", "note": "The precursor's carbon has no sink in the model's main runs, so any that stays shuts the face, and limits the growth by assumption. A lack of deposition by the precursor alone, or a window's upper end, is therefore no sign that it's stable. In the other limit, if its carbon can also become graphite with no barrier, which may be too easy, the precursor alone first goes on depositing at 325 °C in rev-vdW-DF2. Only bare C atoms and chains become graphite, so any other fragments can jam the face, and delay that by over 100 K. Near or below the simulated amounts of Si*, DFT's layers rebuild the face or react, so their saturation is unsure, and a real face may go on reacting.", "rev-vdW-DF2": 0.0, "r²SCAN+rVV10": 0.0, "optB88-vdW": 0.0, "RPBE": 0.0}, {"member": "SiH3Cl", "note": "The precursor's carbon has no sink in the model's main runs, so any that stays shuts the face, and limits the growth by assumption. A lack of deposition by the precursor alone, or a window's upper end, is therefore no sign that it's stable. In the other limit, if its carbon can also become graphite with no barrier, which may be too easy, the precursor alone first goes on depositing at 325 °C in rev-vdW-DF2. Only bare C atoms and chains become graphite, so any other fragments can jam the face, and delay that by over 100 K. Near or below the simulated amounts of Si*, DFT's layers rebuild the face or react, so their saturation is unsure, and a real face may go on reacting.", "rev-vdW-DF2": 0.0, "r²SCAN+rVV10": 0.0, "optB88-vdW": 0.0, "RPBE": 0.0}, {"member": "SiH3N(CH3)2", "note": "The precursor's carbon has no sink in the model's main runs, so any that stays shuts the face, and limits the growth by assumption. A lack of deposition by the precursor alone, or a window's upper end, is therefore no sign that it's stable. In the other limit, if its carbon can also become graphite with no barrier, which may be too easy, the precursor alone first goes on depositing at 325 °C in rev-vdW-DF2. Only bare C atoms and chains become graphite, so any other fragments can jam the face, and delay that by over 100 K. Near or below the simulated amounts of Si*, DFT's layers rebuild the face or react, so their saturation is unsure, and a real face may go on reacting.", "rev-vdW-DF2": 0.0, "r²SCAN+rVV10": 0.0, "optB88-vdW": 0.0, "RPBE": 0.0}, {"member": "SiH4", "note": "The precursor's carbon has no sink in the model's main runs, so any that stays shuts the face, and limits the growth by assumption. A lack of deposition by the precursor alone, or a window's upper end, is therefore no sign that it's stable. In the other limit, if its carbon can also become graphite with no barrier, which may be too easy, the precursor alone first goes on depositing at 325 °C in rev-vdW-DF2. Only bare C atoms and chains become graphite, so any other fragments can jam the face, and delay that by over 100 K. Near or below the simulated amounts of Si*, DFT's layers rebuild the face or react, so their saturation is unsure, and a real face may go on reacting.", "rev-vdW-DF2": 0.0, "r²SCAN+rVV10": 0.0, "optB88-vdW": 0.0, "RPBE": 0.0}, {"member": "SiH4 and then H2", "note": "With shared crowding, 0 K. The precursor's own deposition leaves 0 K of rev-vdW-DF2's window if its carbon can also become graphite with no barrier. At 375 °C rev-vdW-DF2 favours solid C after Ti(C6H6)2, by 0.79 eV an atom; and SiC after SiH4, by 0.93 eV an atom. The model keeps such atoms on top, for another dose to remove, so a real film may be less pure, or that solid. The precursor's carbon has no sink in the model's main runs, so any that stays shuts the face, and limits the growth by assumption. A lack of deposition by the precursor alone, or a window's upper end, is therefore no sign that it's stable. In the other limit, if its carbon can also become graphite with no barrier, which may be too easy, the precursor alone first goes on depositing at 325 °C in rev-vdW-DF2. Only bare C atoms and chains become graphite, so any other fragments can jam the face, and delay that by over 100 K. Near or below the simulated amounts of Si*, DFT's layers rebuild the face or react, so their saturation is unsure, and a real face may go on reacting.", "rev-vdW-DF2": 75.0, "r²SCAN+rVV10": 75.0, "optB88-vdW": 50.0, "RPBE": 0.0}, {"member": "SiHCl3 and then H2", "note": "With shared crowding, 0 K. The precursor's own deposition leaves 0 K of rev-vdW-DF2's window if its carbon can also become graphite with no barrier. At 375 °C rev-vdW-DF2 favours solid C after Ti(C6H6)2, by 0.79 eV an atom; and C after SiHCl3, by 0.77 eV an atom. The model keeps such atoms on top, for another dose to remove, so a real film may be less pure, or that solid. The precursor's carbon has no sink in the model's main runs, so any that stays shuts the face, and limits the growth by assumption. A lack of deposition by the precursor alone, or a window's upper end, is therefore no sign that it's stable. In the other limit, if its carbon can also become graphite with no barrier, which may be too easy, the precursor alone first goes on depositing at 325 °C in rev-vdW-DF2. Only bare C atoms and chains become graphite, so any other fragments can jam the face, and delay that by over 100 K. Up to 400 °C the film is etched as TiCl4 in only some functionals (350 to 400 °C in optB88-vdW), so that may be their error. Whether the film grows up to 400 °C in rev-vdW-DF2 is reversed if a metal atom can join or leave the film with one halogen, as at a kink.", "rev-vdW-DF2": 75.0, "r²SCAN+rVV10": 75.0, "optB88-vdW": 0.0, "RPBE": 0.0}], "agreement": {"margin": 25.0, "all methods but RPBE": {"on_each_member's_sign": {"agree": 1, "disagree": 0, "too_close_to_tell": 11}, "on_each_pair's_order": {"agree": 10, "disagree": 0, "too_close_to_tell": 56}}, "all methods": {"on_each_member's_sign": {"agree": 0, "disagree": 0, "too_close_to_tell": 12}, "on_each_pair's_order": {"agree": 0, "disagree": 0, "too_close_to_tell": 66}}, "r²SCAN+rVV10 against rev-vdW-DF2": {"on_each_member's_sign": {"agree": 2, "disagree": 0, "too_close_to_tell": 10}, "on_each_pair's_order": {"agree": 20, "disagree": 0, "too_close_to_tell": 46}, "mean_difference": 0.0, "mean_absolute_difference_as_percent_of_the_mean_size": null, "mean_absolute_difference_in_changes_between_members_as_percent_of_their_mean_size": null}, "optB88-vdW against rev-vdW-DF2": {"on_each_member's_sign": {"agree": 1, "disagree": 0, "too_close_to_tell": 11}, "on_each_pair's_order": {"agree": 10, "disagree": 0, "too_close_to_tell": 56}, "mean_difference": -8.33, "mean_absolute_difference_as_percent_of_the_mean_size": null, "mean_absolute_difference_in_changes_between_members_as_percent_of_their_mean_size": null}, "RPBE against rev-vdW-DF2": {"on_each_member's_sign": {"agree": 0, "disagree": 0, "too_close_to_tell": 12}, "on_each_pair's_order": {"agree": 0, "disagree": 0, "too_close_to_tell": 66}, "mean_difference": -12.5, "mean_absolute_difference_as_percent_of_the_mean_size": null, "mean_absolute_difference_in_changes_between_members_as_percent_of_their_mean_size": null}}}]}